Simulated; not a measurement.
{"series": "added HX (3.1 per nm², or 6 for each (1×1) cell of the unreconstructed face), on hydroxylated bixbyite Y₂O₃(111), with 3.1 bridging OH per nm²", "what_changes": "the halogen X", "about": "These values are gathered from the members' own records, and the series may have further members that aren't given here. A pair of members is compared in the methods that have both. The methods disagree on it if two put it in opposite orders, each by more than any stated margin, and it's otherwise too close to tell if one is within that margin. Signs are counted likewise. A percentage is null where the mean size is within the margin. Agreement between methods doesn't show that they're right.", "quantities": [{"quantity": "the mean energy of HX(g) → HX(surface, split or whole), in eV", "methods_and_checks": ["r²SCAN+rVV10, on the lowest structures that a search on learned potentials and DFT's relaxations found. A mean or a change counts from the starting surface. RPBE, rev-vdW-DF2 and HSE06 are single points on the r²SCAN+rVV10 structures and lattice, and of those only rev-vdW-DF2 has dispersion. The cell keeps the untreated lattice, so a modified layer can be strained. Energies have no zero-point, thermal or spin–orbit terms, and none is a barrier. These values haven't been checked against measurements."], "members": [{"member": "F", "note": "Back bonds broken in the cell: 1. Added atoms that lie beneath a neighbour, other than H on N, O or a halogen: 3. Still whole: 0 of the 6 HF.", "r²SCAN+rVV10": -2.39, "RPBE": -1.57, "rev-vdW-DF2": -2.1, "HSE06": -2.06}, {"member": "Cl", "note": "Back bonds broken in the cell: 4. Added atoms that lie beneath a neighbour, other than H on N, O or a halogen: 0. Still whole: 0 of the 6 HCl. New bonds among the surface's own atoms: 7 Y–O.", "r²SCAN+rVV10": -2.47, "RPBE": -1.53, "rev-vdW-DF2": -2.16, "HSE06": -2.13}], "agreement": {"margin": 0.03, "all methods": {"on_each_member's_sign": {"agree": 2, "disagree": 0}, "on_each_pair's_order": {"agree": 0, "disagree": 1}}, "RPBE against r²SCAN+rVV10": {"on_each_member's_sign": {"agree": 2, "disagree": 0}, "on_each_pair's_order": {"agree": 0, "disagree": 1}, "mean_difference": 0.88, "mean_absolute_difference_as_percent_of_the_mean_size": 36.2, "mean_absolute_difference_in_changes_between_members_as_percent_of_their_mean_size": 150.0}, "rev-vdW-DF2 against r²SCAN+rVV10": {"on_each_member's_sign": {"agree": 2, "disagree": 0}, "on_each_pair's_order": {"agree": 1, "disagree": 0}, "mean_difference": 0.3, "mean_absolute_difference_as_percent_of_the_mean_size": 12.3, "mean_absolute_difference_in_changes_between_members_as_percent_of_their_mean_size": 25.0}, "HSE06 against r²SCAN+rVV10": {"on_each_member's_sign": {"agree": 2, "disagree": 0}, "on_each_pair's_order": {"agree": 1, "disagree": 0}, "mean_difference": 0.335, "mean_absolute_difference_as_percent_of_the_mean_size": 13.8, "mean_absolute_difference_in_changes_between_members_as_percent_of_their_mean_size": 12.5}}}, {"quantity": "the rise of the vacuum level over the slab's inside, in eV", "methods_and_checks": ["r²SCAN+rVV10, on the lowest structures that a search on learned potentials and DFT's relaxations found. A mean or a change counts from the starting surface. RPBE, rev-vdW-DF2 and HSE06 are single points on the r²SCAN+rVV10 structures and lattice, and of those only rev-vdW-DF2 has dispersion. The cell keeps the untreated lattice, so a modified layer can be strained. Energies have no zero-point, thermal or spin–orbit terms, and none is a barrier. These values haven't been checked against measurements. A rebuilt layer's shift of levels depends on the structure that its search ended in, which all the methods share. In 76 such layers a second search moved it by a mean 22% (0.24 eV) in r²SCAN+rVV10, and by up to 2 eV, with a change of sign. It moved 78 plain overlayers' shifts by a mean 4%, and seven of those by 0.05 to 0.5 eV."], "members": [{"member": "F", "r²SCAN+rVV10": -0.41, "RPBE": -0.36, "rev-vdW-DF2": -0.4, "HSE06": -0.42}, {"member": "Cl", "r²SCAN+rVV10": 0.91, "RPBE": 0.94, "rev-vdW-DF2": 0.85, "HSE06": 0.92}], "agreement": {"margin": 0.03, "all methods": {"on_each_member's_sign": {"agree": 2, "disagree": 0}, "on_each_pair's_order": {"agree": 1, "disagree": 0}}, "RPBE against r²SCAN+rVV10": {"on_each_member's_sign": {"agree": 2, "disagree": 0}, "on_each_pair's_order": {"agree": 1, "disagree": 0}, "mean_difference": 0.04, "mean_absolute_difference_as_percent_of_the_mean_size": 6.1, "mean_absolute_difference_in_changes_between_members_as_percent_of_their_mean_size": 1.5}, "rev-vdW-DF2 against r²SCAN+rVV10": {"on_each_member's_sign": {"agree": 2, "disagree": 0}, "on_each_pair's_order": {"agree": 1, "disagree": 0}, "mean_difference": -0.025, "mean_absolute_difference_as_percent_of_the_mean_size": 5.3, "mean_absolute_difference_in_changes_between_members_as_percent_of_their_mean_size": 5.3}, "HSE06 against r²SCAN+rVV10": {"on_each_member's_sign": {"agree": 2, "disagree": 0}, "on_each_pair's_order": {"agree": 1, "disagree": 0}, "mean_difference": 0.0, "mean_absolute_difference_as_percent_of_the_mean_size": 1.5, "mean_absolute_difference_in_changes_between_members_as_percent_of_their_mean_size": 1.5}}}, {"quantity": "the energy to take off YX₃(g), in eV", "methods_and_checks": ["r²SCAN+rVV10. Each value is one local removal from the lowest structure that a search found, with ligands from within 5 Å. What stays behind was only relaxed, so a value is an upper bound, and can jump by several eV between members with the atom that was within reach and how well its hole heals. All the methods share those structures, so their agreement doesn't make such a jump a trend in etching. None has been checked against a measurement. RPBE, rev-vdW-DF2 and HSE06 are single points on the r²SCAN+rVV10 structures and lattice, and of those only rev-vdW-DF2 has dispersion. The cell keeps the untreated lattice, so a modified layer can be strained. Energies have no zero-point, thermal or spin–orbit terms, and none is a barrier."], "members": [{"member": "F", "note": "Bonds cut: 6 Y–O and 9 Y–F. It had none of its 3 ligands, and took 3 from other atoms.", "r²SCAN+rVV10": 7.48, "RPBE": 4.24, "rev-vdW-DF2": 6.53, "HSE06": 6.1}, {"member": "Cl", "note": "Bonds cut: 5 Y–O and 7 Y–Cl. It had 2 of its 3 ligands, and took 1 from other atoms.", "r²SCAN+rVV10": 8.36, "RPBE": 5.09, "rev-vdW-DF2": 7.53, "HSE06": 6.88}], "agreement": {"margin": 0.03, "all methods": {"on_each_member's_sign": {"agree": 2, "disagree": 0}, "on_each_pair's_order": {"agree": 1, "disagree": 0}}, "RPBE against r²SCAN+rVV10": {"on_each_member's_sign": {"agree": 2, "disagree": 0}, "on_each_pair's_order": {"agree": 1, "disagree": 0}, "mean_difference": -3.25, "mean_absolute_difference_as_percent_of_the_mean_size": 41.1, "mean_absolute_difference_in_changes_between_members_as_percent_of_their_mean_size": 3.4}, "rev-vdW-DF2 against r²SCAN+rVV10": {"on_each_member's_sign": {"agree": 2, "disagree": 0}, "on_each_pair's_order": {"agree": 1, "disagree": 0}, "mean_difference": -0.89, "mean_absolute_difference_as_percent_of_the_mean_size": 11.2, "mean_absolute_difference_in_changes_between_members_as_percent_of_their_mean_size": 13.6}, "HSE06 against r²SCAN+rVV10": {"on_each_member's_sign": {"agree": 2, "disagree": 0}, "on_each_pair's_order": {"agree": 1, "disagree": 0}, "mean_difference": -1.43, "mean_absolute_difference_as_percent_of_the_mean_size": 18.1, "mean_absolute_difference_in_changes_between_members_as_percent_of_their_mean_size": 11.4}}}, {"quantity": "the energy to take off H₂O(g), in eV", "methods_and_checks": ["r²SCAN+rVV10. Each value is one local removal from the lowest structure that a search found, with ligands from within 5 Å. What stays behind was only relaxed, so a value is an upper bound, and can jump by several eV between members with the atom that was within reach and how well its hole heals. All the methods share those structures, so their agreement doesn't make such a jump a trend in etching. None has been checked against a measurement. RPBE, rev-vdW-DF2 and HSE06 are single points on the r²SCAN+rVV10 structures and lattice, and of those only rev-vdW-DF2 has dispersion. The cell keeps the untreated lattice, so a modified layer can be strained. Energies have no zero-point, thermal or spin–orbit terms, and none is a barrier."], "members": [{"member": "F", "note": "Bonds cut: 3 Y–O and 1 O–H. It had 1 of its 2 ligands, and took 1 from other atoms.", "r²SCAN+rVV10": 1.66, "RPBE": 0.71, "rev-vdW-DF2": 1.38, "HSE06": 1.25}, {"member": "Cl", "note": "Bonds cut: 3 Y–O and 1 O–H. It had 1 of its 2 ligands, and took 1 from other atoms.", "r²SCAN+rVV10": 0.97, "RPBE": 0.42, "rev-vdW-DF2": 0.81, "HSE06": 0.8}], "agreement": {"margin": 0.03, "all methods": {"on_each_member's_sign": {"agree": 2, "disagree": 0}, "on_each_pair's_order": {"agree": 1, "disagree": 0}}, "RPBE against r²SCAN+rVV10": {"on_each_member's_sign": {"agree": 2, "disagree": 0}, "on_each_pair's_order": {"agree": 1, "disagree": 0}, "mean_difference": -0.75, "mean_absolute_difference_as_percent_of_the_mean_size": 57.0, "mean_absolute_difference_in_changes_between_members_as_percent_of_their_mean_size": 58.0}, "rev-vdW-DF2 against r²SCAN+rVV10": {"on_each_member's_sign": {"agree": 2, "disagree": 0}, "on_each_pair's_order": {"agree": 1, "disagree": 0}, "mean_difference": -0.22, "mean_absolute_difference_as_percent_of_the_mean_size": 16.7, "mean_absolute_difference_in_changes_between_members_as_percent_of_their_mean_size": 17.4}, "HSE06 against r²SCAN+rVV10": {"on_each_member's_sign": {"agree": 2, "disagree": 0}, "on_each_pair's_order": {"agree": 1, "disagree": 0}, "mean_difference": -0.29, "mean_absolute_difference_as_percent_of_the_mean_size": 22.1, "mean_absolute_difference_in_changes_between_members_as_percent_of_their_mean_size": 34.8}}}]}